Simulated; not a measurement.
{"property": "nucleation of a metal on a surface: a small cluster, flat against heaped", "metal": "Zn", "atoms": 2, "substrate": "Cu(100)", "series": ["Zn clusters on Cu(100), by the number of atoms", "Clusters of 2 atoms on Cu(100), by the metal", "Clusters of 2 Zn atoms, by the substrate"], "slab": "The slab was cut from the bulk crystal, and its lowest 32 atoms are held. Its cell has 80 atoms.", "method": "Plane-wave PAW DFT, with a dipole correction, a 3×3 k-mesh and 0.15 eV of Gaussian smearing, from which the energies are extrapolated to none. r²SCAN+rVV10 (cutoff 450 eV) chose the structures. RPBE (420 eV) and PBEsol (420 eV) relaxed those again wherever they give a value, with no wider search. Each of these has its own lattice constant. In the DFT code each final energy had a search for lower electronic states with collinear spins, which doesn't try every magnetic order. There is no spin–orbit, zero-point or thermal term, and no vibrations were calculated. The free atom is in each method's lowest state, which needn't be the real atom's.", "search": "The learned potentials PET-MAD-S v1.6.0 and PET-OMat-S v1.0.0 (with D3) relaxed 200 random, grown and altered starts, and any that split or came within 4.3 Å of its periodic image was dropped. r²SCAN+rVV10 at 450 eV on a 2×2 k-mesh shifted off Γ began to relax 4 of their low structures, and went on with 3, of which 3 had the full settings. A potential also chose some of the relaxations' steps, but every structure here ends on DFT's own forces (at most 0.06 eV/Å, or 0.08 in the other relaxed methods).", "definitions": "A cluster is heaped if an atom sits on top of others, or stands over 1.2 Å above one and clearly further from the slab, so an upright one counts. Any other is called flat, and can be tilted, puckered or even three-dimensional. Either may be a saddle. One under which a bond of the slab has parted counts apart, as reacted. Reactions, alloying and defects weren't searched for. But for their difference, the energies are of the lower of flat and heaped, and a positive binding is a gain.", "known_errors": "This method missed our own marks against measurements. In r²SCAN+rVV10, dimers' binding on metals had a median error of 47% (0.09 eV; always guessing the measured median gives 34%), too strong in 6 of 14, with the right sign in 10 of 11 changes over 0.1 eV. Lone atoms' binding, nearly all on metals, had a median error of 26% (0.53 eV; always guessing the measured median gives 15%), too strong in 21 of 26, with the right sign in 48 of 62 changes over 0.1 eV. Whether the flat cluster of six is the lower gave the observed wetting in 50 of 59 pairs, and wrongly said 'wets' in 9 and 'does not wet' in 0, while guessing that metals alone are wetted gets 50. No nitride, silica or passivated face was among these. A search of twice the effort from another seed, on 25 random pairs of this sort, ended over 0.1 eV lower for 8 of 129 structures and as much higher for 1 (by at most 1.2 eV, or 11% of that one's binding against free atoms). It found 6 forms that the first hadn't, and missed 3. With a denser mesh (and a metal one layer thicker) or a wider sheet, the binding per atom of 12 clusters of four against free atoms moved by at most 0.09 eV (2%). Heaped less flat moved by at most 0.11 eV (10% of its mean size), but for one case whose new search missed the lowest heap, by 2.0 eV.", "energies_eV": {"heaped less flat, for the whole cluster (positive if flat is lower)": {"r²SCAN+rVV10": 1.34, "RPBE": 0.69, "PBEsol": 1.28}, "binding per atom, against lone adatoms": {"r²SCAN+rVV10": 0.08, "RPBE": 0.04, "PBEsol": 0.08}, "binding of the last atom, against a lone adatom": {"r²SCAN+rVV10": 0.17, "RPBE": 0.08, "PBEsol": 0.15}, "energy per atom over the bulk metal": {"r²SCAN+rVV10": -0.12, "RPBE": -0.14, "PBEsol": -0.12}, "binding per atom, against free atoms": {"r²SCAN+rVV10": 1.8, "RPBE": 0.88, "PBEsol": 1.71}}, "agreement_on_the_sign": {"heaped less flat, for the whole cluster (positive if flat is lower)": "all 3 methods agree", "binding per atom, against lone adatoms": "too close to tell, as a value is within 0.04 eV of zero"}, "structures_in_r²SCAN+rVV10": {"surface_cell_ang": [[10.07, 0.0], [0.0, 10.07]], "flat": {"shape": "a line", "raised_atoms": 0, "distances_between_neighbours_ang": [2.59], "each_atom's_nearest_in_the_slab_ang": ["Cu 2.43, Cu 2.43, Cu 2.46, Cu 2.46", "Cu 2.43, Cu 2.43, Cu 2.46, Cu 2.46"], "heights_over_the_clean_slab's_highest_atom_but_H_ang": [1.66, 1.66], "largest_move_of_a_slab_atom_but_H_ang": 0.1, "bader_charge_e": 0.26, "atoms'_Hirshfeld_moments_muB": [0.0, 0.0], "moment_of_the_cell_muB": 0.0, "work_function_eV": 4.38, "binding_within_the_cluster_lifted_off_and_frozen_eV": 0.01, "binding_of_that_frozen_cluster_to_the_slab_eV": 3.6, "distance_to_its_periodic_image_ang": 7.5, "atoms_from_its_middle_ang": ["Zn 0.00 1.29 0.00", "Zn 0.00 -1.29 0.00"], "nearest_slab_atoms_ang": ["Cu 1.28 2.55 -1.63", "Cu 1.28 -2.55 -1.63", "Cu -1.28 -2.55 -1.63", "Cu -1.28 2.55 -1.63", "Cu 1.34 0.00 -1.61", "Cu -1.34 0.00 -1.61", "Cu 0.00 1.24 -3.39", "Cu 0.00 -1.24 -3.39"]}, "heaped": {"shape": "a line", "raised_atoms": 1, "distances_between_neighbours_ang": [2.51], "each_atom's_nearest_in_the_slab_ang": ["Cu 4.10", "Cu 2.43, Cu 2.44, Cu 2.44, Cu 2.45"], "heights_over_the_clean_slab's_highest_atom_but_H_ang": [4.02, 1.67], "largest_move_of_a_slab_atom_but_H_ang": 0.04, "bader_charge_e": 0.23, "atoms'_Hirshfeld_moments_muB": [0.0, 0.0], "moment_of_the_cell_muB": 0.0, "work_function_eV": 4.03, "binding_within_the_cluster_lifted_off_and_frozen_eV": -0.04, "binding_of_that_frozen_cluster_to_the_slab_eV": 2.31, "distance_to_its_periodic_image_ang": 9.8, "atoms_from_its_middle_ang": ["Zn -0.31 0.31 1.17", "Zn 0.31 -0.31 -1.17"], "nearest_slab_atoms_ang": ["Cu 1.58 -1.59 -2.80", "Cu -0.97 -1.59 -2.81", "Cu 1.59 0.97 -2.81", "Cu -0.97 0.97 -2.82"]}}, "lone_adatom": {"binding_against_the_free_atom_eV": {"r²SCAN+rVV10": 1.72, "RPBE": 0.84, "PBEsol": 1.63}, "in_r²SCAN+rVV10": {"each_atom's_nearest_in_the_slab_ang": ["Cu 2.45, Cu 2.45, Cu 2.45, Cu 2.45"], "heights_over_the_clean_slab's_highest_atom_but_H_ang": [1.69], "largest_move_of_a_slab_atom_but_H_ang": 0.05, "bader_charge_e": 0.13, "atoms'_Hirshfeld_moments_muB": [0.0], "moment_of_the_cell_muB": 0.0, "work_function_eV": 4.48}}, "free_atom's_unpaired_electrons": {"r²SCAN+rVV10": 0.0, "RPBE": 0.0, "PBEsol": 0.0}, "bulk_metal_cohesive_energy_eV": {"r²SCAN+rVV10": 1.69, "RPBE": 0.74, "PBEsol": 1.58}, "clean_slab_in_r²SCAN+rVV10": {"work_function_eV": 4.6}, "run_times": ["search for a cluster's structures on the learned potential PET-MAD-S v1.6.0, 2 runs (81 to 82 atoms): 117 to 373 s each on 8 vCPUs (AMD EPYC, Intel Xeon).", "search for a cluster's structures on the learned potential PET-OMat-S v1.0.0, 2 runs (81 to 82 atoms): 62 to 189 s each on 8 vCPUs (AMD EPYC, Intel Xeon).", "r²SCAN+rVV10 points of a first look at a cluster (first steps chosen on PET-MAD-S v1.6.0, corrected to them), in the DFT code, 3 runs (81 to 82 atoms): 17 to 22 s each on one H100.", "r²SCAN+rVV10 points of a first look at a cluster (first steps chosen on PET-OMat-S v1.0.0, corrected to them), in the DFT code, 3 runs (81 to 82 atoms): 16 s each on one H100.", "r²SCAN+rVV10 points that relax a cluster, with the search for lower states (first steps chosen on PET-MAD-S v1.6.0, corrected to them), in the DFT code, 3 runs (81 to 82 atoms): 37 to 47 s each on one H100.", "r²SCAN+rVV10 points that relax a cluster, with the search for lower states (first steps chosen on PET-OMat-S v1.0.0, corrected to them), in the DFT code (82 atoms): 41 s on one H100.", "RPBE points that relax a cluster, with the search for lower states (first steps chosen on PET-MAD-S v1.6.0, corrected to them), in the DFT code, 2 runs (81 to 82 atoms): 29 to 55 s each on one H100.", "PBEsol points that relax a cluster, with the search for lower states (first steps chosen on PET-MAD-S v1.6.0, corrected to them), in the DFT code, 2 runs (81 to 82 atoms): 24 to 25 s each on one H100.", "r²SCAN+rVV10 single points of a cluster lifted off its slab, with the search for lower states, in the DFT code, 2 runs (2 atoms): 9 to 11 s each on one H100.", "RPBE points that relax a cluster, with the search for lower states (first steps chosen on PET-OMat-S v1.0.0, corrected to them), in the DFT code (82 atoms): 32 s on one H100.", "PBEsol points that relax a cluster, with the search for lower states (first steps chosen on PET-OMat-S v1.0.0, corrected to them), in the DFT code (82 atoms): 23 s on one H100.", "r²SCAN+rVV10 relaxation of a bulk metal in the DFT code, 2 runs (1 to 2 atoms): 8 to 10 s each on 8 vCPUs (AMD EPYC).", "r²SCAN+rVV10 relaxation of a clean slab (80 atoms): 418 s on 16 vCPUs (AMD EPYC).", "test of whether clusters break a slab's bonds, on the learned potential PET-MAD-S v1.6.0 (84 atoms): 140 s on 4 vCPUs (Intel Xeon).", "test of whether clusters break a slab's bonds, on the learned potential PET-OMat-S v1.0.0 (84 atoms): 49 s on 4 vCPUs (Intel Xeon).", "RPBE relaxation of a bulk metal in the DFT code, 2 runs (1 to 2 atoms): 6 to 8 s each on 8 vCPUs (AMD EPYC).", "RPBE relaxation of a clean slab, 2 runs (80 atoms): 22 to 231 s each on 16 vCPUs (AMD EPYC).", "PBEsol relaxation of a bulk metal in the DFT code, 2 runs (1 to 2 atoms): 7 to 8 s each on 8 vCPUs (AMD EPYC).", "PBEsol relaxation of a clean slab, 2 runs (80 atoms): 21 to 212 s each on 16 vCPUs (AMD EPYC).", "r²SCAN+rVV10 single point of a clean slab, with the search for lower states, in the DFT code (80 atoms): 384 s on 16 vCPUs (AMD EPYC).", "r²SCAN+rVV10 states of a free atom in the DFT code (1 atoms): 23 s on 8 vCPUs (AMD EPYC).", "RPBE single point of a clean slab, with the search for lower states, in the DFT code (80 atoms): 235 s on 16 vCPUs (AMD EPYC).", "RPBE states of a free atom in the DFT code (1 atoms): 7 s on 8 vCPUs (AMD EPYC).", "PBEsol single point of a clean slab, with the search for lower states, in the DFT code (80 atoms): 212 s on 16 vCPUs (AMD EPYC).", "PBEsol states of a free atom in the DFT code (1 atoms): 11 s on 8 vCPUs (AMD EPYC)."]}